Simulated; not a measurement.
{"formula": "K2Cu4Sc4S9", "space_group": "C2/m", "property": "effective masses", "method": {"name": "r²SCAN without spin–orbit coupling or phonons, as the bare bands' conductivity masses, averaged over each edge's carriers at 300 K", "program": "The DFT code and BoltzTraP2 26.3.1"}, "notes": ["A carrier's mass is the harmonic mean over directions.", "The distance to the next band is the least at one k-point, among the states within 0.1 eV of the edge.", "Values are capped at 50 mₑ. A heavier mass is only rough, and the interpolation's noise can make it far too light.", "Coordinates of k are in the reciprocal axes of the conventional cell.", "The remaining notes are on the crystal's structure and ground state.", "r²SCAN puts Cu's and Ag's filled d levels too high, so such a compound's gap is typically 0.6 to 1.1 eV too narrow, and can close."], "caution": "Some of these results are doubtful; see the notes after them.", "structure": {"cell": {"a": 13.378, "b": 3.791, "c": 15.227, "beta": 109.55}, "sites": [["K", "4i", 0.0313, 0, 0.7724], ["Cu", "4i", 0.2484, 0, 0.2302], ["Cu", "4i", 0.4317, 0, 0.5419], ["Sc", "4i", 0.2331, 0, 0.6046], ["Sc", "4i", 0.3463, 0, 0.9438], ["S", "2a", 0, 0, 0], ["S", "4i", 0.1445, 0, 0.4254], ["S", "4i", 0.2929, 0, 0.0975], ["S", "4i", 0.3502, 0, 0.7777], ["S", "4i", 0.3879, 0, 0.3742]], "relaxed_in": "r²SCAN", "starting_structure": "a guess, made by putting other elements into another crystal's structure, and relaxing or resizing it with learned potentials"}, "values": {"electron_mass_mₑ": 1.1, "electron_masses_by_direction_mₑ": {"along b": 0.42, "along a": 2.6, "normal to the ab plane": "over 50"}, "electron_density_of_states_mass_mₑ": 2.0, "effective_density_of_conduction_states_at_300_K_per_cm3": 7.3e+19, "conduction_bottom_at": "zone-boundary point k = (1, 0, 0)", "distance_to_the_next_conduction_band_eV": 0.5, "hole_mass_mₑ": 0.79, "hole_masses_by_direction_mₑ": {"along b": 0.37, "at 14° from c": 1.5, "at 14° from the normal to the bc plane": 2.3}, "hole_density_of_states_mass_mₑ": 0.94, "effective_density_of_valence_states_at_300_K_per_cm3": 2.3e+19, "valence_top_at": "Γ", "distance_to_the_next_valence_band_eV": 0.08}, "ground_state": {"method": "r²SCAN", "program": "dft", "energy_above_hull_meV_per_atom": 0, "magnetic_order": "none"}, "notes_on_the_results": {"notes": ["Electrons, whose edge lies at the zone-boundary point k = (1, 0, 0): 0.42 mₑ along b, 2.59 along a and 330 normal to the ab plane, with a harmonic mean of 1.09. Their density-of-states mass, with all bands and valleys, is 2.04 mₑ. At the edge's own wavevector, the next band lies 0.67 eV higher. Among the states within 0.1 eV of the edge, that vertical distance falls to about 0.50 eV.", "The gap of these bands, 0.84 eV, is well under HSE06's with spin–orbit coupling, 1.61, so their edges may be other states than the real ones, or have other shapes."], "on_the_method": {"known_error": "These bands' gap is far from HSE06's, which our tests don't cover, and a light band's mass can then be off by a factor of two or more."}}, "run_times": {"this_property": ["r²SCAN single point with band energies, 6 runs (19 atoms, 80 k-points): from 5 s (bands at 5 k-points) to 38 s (bands at 258 k-points) on 16 vCPUs, summing to 2.0 min.", "BoltzTraP2, band interpolation and Boltzmann transport (19 atoms, 6 bands, 393 irreducible k-points): 15 s on 4 vCPUs (AMD EPYC).", "Together these used 34 vCPU-minutes."]}}